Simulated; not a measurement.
{"formula": "Ag2WTe4O12", "space_group": "C2/c", "property": "effective masses", "method": {"name": "r²SCAN without spin–orbit coupling or phonons, as the bare bands' conductivity masses, averaged over each edge's carriers at 300 K", "program": "The DFT code and BoltzTraP2 26.3.1"}, "notes": ["A carrier's mass is the harmonic mean over directions.", "The distance to the next band is the least at one k-point, among the states within 0.1 eV of the edge.", "Spin–orbit coupling on its heavy atoms can change the masses markedly.", "Coordinates of k are in the reciprocal axes of the conventional cell.", "The remaining notes are on the crystal's structure and ground state.", "r²SCAN puts Cu's and Ag's filled d levels too high, so such a compound's gap is typically 0.8 to 1.5 eV too narrow, and can close.", "With spin–orbit coupling a gap in r²SCAN is usually too narrow, so it needn't be nearer the real one than the gap without."], "caution": "Some of these results are doubtful; see the notes after them.", "structure": {"cell": {"a": 17.688, "b": 5.711, "c": 11.513, "beta": 104.84}, "sites": [["Ag", "8f", 0.2146, 0.2268, 0.2681], ["W", "4e", 0, 0.338, 0.25], ["Te", "8f", 0.0919, 0.2131, 0.5962], ["Te", "8f", 0.1554, 0.3257, 0.9329], ["O", "8f", 0.0114, 0.3768, 0.6354], ["O", "8f", 0.0219, 0.1417, 0.1447], ["O", "8f", 0.108, 0.4, 0.3346], ["O", "8f", 0.1557, 0.1551, 0.7513], ["O", "8f", 0.1559, 0.4882, 0.5822], ["O", "8f", 0.2457, 0.0685, 0.0727]], "relaxed_in": "r²SCAN", "starting_structure": "a guess, made by putting other elements into another crystal's structure, and relaxing or resizing it with learned potentials"}, "values": {"electron_mass_mₑ": 3.4, "electron_masses_by_direction_mₑ": {"normal to the ab plane": 2.4, "along b": 3.2, "along a": 6.6}, "electron_density_of_states_mass_mₑ": 8.1, "effective_density_of_conduction_states_at_300_K_per_cm3": 5.8e+20, "conduction_bottom_at": "near k = (0.88, 0.29, 0.05)", "distance_to_the_next_conduction_band_eV": 0.0, "hole_mass_mₑ": 12, "hole_masses_by_direction_mₑ": {"along b": 5.7, "at 14° from [101]": 17, "at 11° from [10−1]": 49}, "hole_density_of_states_mass_mₑ": 12, "effective_density_of_valence_states_at_300_K_per_cm3": 1e+21, "valence_top_at": "near k = (0, 0.55, 0)", "distance_to_the_next_valence_band_eV": 0.0}, "ground_state": {"method": "r²SCAN", "program": "dft", "energy_above_hull_meV_per_atom": 0, "magnetic_order": "none"}, "notes_on_the_results": {"notes": ["HSE06 puts the conduction bottom near k = (0, 0.4, 0), so the electrons' masses may differ from these.", "With spin–orbit coupling the conduction bottom is at Γ, so the electrons' masses may differ from these.", "The remaining notes are on the crystal's structure and ground state.", "The ground state's band edges weren't searched for again with spin–orbit coupling, so its gap with that may be too wide."], "on_the_method": {"known_error": "We have no test on bands as narrow as its electrons' and holes', whose masses depend strongly on the functional, and whose real carriers often hop as small polarons."}}, "run_times": {"this_property": ["r²SCAN single point with band energies, 7 runs (38 atoms, 25 k-points): from 13 s (bands at 2 k-points) to 3.2 min (bands at 320 k-points) on 16 vCPUs (Intel Xeon), summing to 11 min.", "BoltzTraP2, band interpolation and Boltzmann transport (38 atoms, 14 bands, 595 irreducible k-points): 21 s on 4 vCPUs (AMD EPYC).", "Together these used 3.0 vCPU-hours."]}}